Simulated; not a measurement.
{"material": "amorphous Al₇₀Ta₁₉Si₁₁ oxide", "family": "silicate, aluminate and oxynitride glasses", "design": {"Al": 70, "Mg": 0, "Sr": 0, "La": 0, "Y": 0, "Sc": 0, "Ta": 19, "Ti": 0, "nitrogen": 0}, "nominal_atomic_percent": {"Al": 25.5, "Ta": 6.92, "Si": 4.01, "O": 63.57}, "method": "One small cell of this glass, which a learned potential quenched from the melt. r²SCAN in the DFT code relaxed the atoms without spin, in a cell whose volume the potential had set, and HSE06 was run on the result. A gap lies between a cell's highest filled and lowest empty levels at Γ, so tail and defect states count. The formation energy is from the elements' crystals and O₂ and N₂ molecules, with no correction. The quench is many orders of magnitude faster than any real melt's, and the glass has no hydrogen or pores, so a deposited film may be denser or lighter. This composition may crystallise or unmix when it is really melted.", "check_against_measurements": "None of these values has been checked against measurements.", "atoms_in_the_cell": {"Al": 20, "O": 51, "Si": 3, "Ta": 6}, "shows_crystalline_order": false, "formation_energy_ev_per_atom": -3.032, "r2scan_gap_ev": 3.786, "hse06_gap_ev": 4.977, "relaxation": {"converged": true, "steps": 8, "energy_change_ev": -0.165, "largest_force_left_ev_per_angstrom": 0.047}, "structure_from_the_learned_potential": {"cubic_cell_side_angstrom": 10.046, "positions_angstrom": {"Al": [[4.599, 7.001, 3.401], [6.893, 9.439, 2.572], [6.364, 0.502, 5.708], [7.446, 5.097, 4.097], [9.313, 7.479, 3.088], [5.909, 3.532, 9.515], [2.863, 4.244, 8.572], [1.062, 1.265, 3.473], [4.865, 6.314, 9.083], [3.375, 1.115, 1.102], [2.33, 8.851, 3.345], [6.289, 0.515, 9.734], [8.844, 1.641, 7.544], [1.383, 9.676, 6.355], [1.417, 0.476, 8.855], [7.578, 6.71, 1.207], [3.881, 1.389, 7.954], [8.111, 1.804, 4.196], [6.835, 5.232, 7.126], [4.624, 8.252, 0.908]], "O": [[1.646, 6.344, 0.435], [0.264, 6.045, 8.067], [6.29, 8.969, 6.33], [1.388, 5.214, 2.83], [1.072, 2.874, 4.112], [7.707, 3.419, 3.948], [3.116, 7.943, 1.86], [8.336, 7.678, 7.435], [9.354, 1.255, 2.914], [7.151, 0.639, 1.307], [0.503, 5.331, 5.298], [1.342, 4.007, 9.374], [3.246, 3.006, 7.356], [0.389, 0.945, 0.223], [4.947, 1.446, 6.284], [3.795, 7.663, 9.415], [5.899, 6.816, 0.516], [2.32, 0.481, 2.429], [7.924, 1.411, 6.017], [7.907, 5.626, 5.788], [3.698, 5.704, 2.286], [2.968, 4.375, 4.874], [9.038, 3.365, 0.712], [9.313, 3.304, 7.783], [3.635, 2.784, 1.643], [8.242, 6.051, 2.826], [6.161, 3.716, 1.22], [4.752, 10.04, 0.739], [6.49, 9.026, 8.937], [8.702, 5.977, 0.102], [5.98, 6.705, 7.723], [5.391, 1.893, 8.977], [5.585, 8.27, 2.59], [2.713, 0.202, 7.332], [4.963, 2.841, 3.927], [2.838, 1.345, 9.487], [1.135, 7.95, 6.73], [3.429, 7.88, 4.344], [7.981, 1.271, 9.111], [0.252, 0.626, 7.416], [5.72, 5.544, 3.668], [1.305, 8.833, 9.266], [7.138, 4.364, 8.6], [6.88, 0.466, 3.979], [0.987, 7.664, 2.736], [9.237, 7.872, 4.774], [3.013, 5.864, 7.862], [1.365, 9.954, 4.614], [8.192, 8.337, 1.974], [4.469, 4.569, 9.359], [5.566, 4.357, 6.327]], "Si": [[2.101, 6.492, 1.998], [1.425, 4.449, 4.266], [6.8, 8.181, 7.617]], "Ta": [[4.789, 4.011, 2.423], [4.31, 3.265, 5.669], [1.856, 7.164, 8.762], [8.881, 1.549, 0.886], [9.568, 4.514, 9.218], [9.644, 6.795, 6.247]]}}, "structure_relaxed_by_dft": {"cubic_cell_side_angstrom": 10.046, "positions_angstrom": {"Al": [[4.612, 6.99, 3.44], [6.883, 9.427, 2.562], [6.358, 0.507, 5.696], [7.434, 5.085, 4.106], [9.301, 7.451, 3.088], [5.928, 3.544, 9.517], [2.88, 4.233, 8.598], [1.078, 1.265, 3.481], [4.766, 6.317, 9.018], [3.368, 1.112, 1.087], [2.336, 8.833, 3.345], [6.296, 0.513, 9.749], [8.86, 1.645, 7.547], [1.406, 9.668, 6.354], [1.458, 0.483, 8.829], [7.544, 6.687, 1.193], [3.906, 1.404, 7.933], [8.118, 1.796, 4.189], [6.835, 5.242, 7.132], [4.606, 8.23, 0.901]], "O": [[1.619, 6.346, 0.445], [0.27, 6.013, 8.074], [6.272, 8.957, 6.278], [1.408, 5.194, 2.823], [1.093, 2.87, 4.143], [7.738, 3.414, 3.952], [3.098, 7.945, 1.86], [8.316, 7.69, 7.402], [9.372, 1.245, 2.921], [7.146, 0.63, 1.305], [0.491, 5.356, 5.272], [1.362, 3.989, 9.41], [3.263, 3.012, 7.356], [0.416, 0.972, 0.198], [4.953, 1.478, 6.269], [3.746, 7.7, 9.406], [5.864, 6.834, 0.475], [2.315, 0.479, 2.416], [7.933, 1.403, 6.018], [7.914, 5.612, 5.8], [3.714, 5.721, 2.263], [2.955, 4.433, 4.902], [9.02, 3.324, 0.694], [9.336, 3.301, 7.812], [3.618, 2.782, 1.652], [8.223, 6.041, 2.835], [6.155, 3.73, 1.239], [4.738, 10.029, 0.731], [6.459, 9.059, 8.884], [8.693, 5.941, 0.131], [5.96, 6.713, 7.71], [5.415, 1.893, 8.978], [5.573, 8.26, 2.587], [2.737, 0.189, 7.338], [4.945, 2.854, 3.925], [2.855, 1.379, 9.47], [1.129, 7.946, 6.762], [3.422, 7.87, 4.356], [8.008, 1.255, 9.125], [0.273, 0.629, 7.412], [5.711, 5.535, 3.698], [1.35, 8.847, 9.281], [7.15, 4.362, 8.589], [6.878, 0.467, 3.972], [0.983, 7.642, 2.759], [9.239, 7.872, 4.779], [3.073, 5.875, 7.936], [1.382, 9.95, 4.615], [8.191, 8.327, 1.978], [4.476, 4.552, 9.397], [5.55, 4.39, 6.314]], "Si": [[2.1, 6.504, 2.007], [1.417, 4.461, 4.27], [6.776, 8.182, 7.582]], "Ta": [[4.754, 4.017, 2.411], [4.294, 3.307, 5.659], [1.832, 7.169, 8.786], [8.904, 1.52, 0.874], [9.602, 4.51, 9.233], [9.638, 6.804, 6.25]]}}, "run_times": ["a learned potential's quench at 7 K/ps in LAMMPS, 4 melts to a run, 4 runs (400 to 401 atoms): 3,744 to 4,257 s each on 4 vCPUs (AMD EPYC).", "a learned potential's quench of 6 small cells in LAMMPS (80 atoms): 291 s on 4 vCPUs (AMD EPYC).", "r²SCAN relaxation, 6 runs (79 to 82 atoms): 19 to 78 s each on 16 vCPUs (AMD EPYC, Intel Xeon).", "r²SCAN single point, 6 runs (79 to 82 atoms): 6 to 15 s each on 16 vCPUs (AMD EPYC, Intel Xeon).", "HSE06 single point, 6 runs (79 to 82 atoms): 11 to 54 s each on 16 vCPUs (AMD EPYC, Intel Xeon)."]}